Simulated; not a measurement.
{"formula": "BaB2S6", "space_group": "Cmce", "property": "infrared spectrum", "method": {"name": "r²SCAN, from the harmonic vibrations at Γ and the Born charges", "program": "dft", "known_error": "In our tests of r²SCAN on 200 measured infrared and Raman lines of 41 crystals, half of the frequencies were within 1.6% and nine in ten within 7%, soft ones worst, but no intensity was compared with a measurement."}, "notes": ["By symmetry, the optical modes are 6Ag + 6B1g + 6B2g + 6B3g, seen in Raman spectra alone; 8B1u + 8B2u + 5B3u, seen in infrared spectra alone; and 6Au, seen in neither.", "Only a few kinds of bond are examined in naming a mode's motion, so it may also stretch others.", "The lines are at their harmonic, transverse frequencies. Stability away from Γ wasn't calculated. Intensities are areas, averaged over directions and for a mole of the formula as it's written. A relative one has the largest as 100, and is null where symmetry forbids the line. Brackets give the direction of the field that is absorbed. Only the main shares of the kinetic energy are given.", "The remaining notes are on the crystal's structure and ground state.", "The gap in r²SCAN is typically 20 to 30% too narrow, by our tests."], "structure": {"cell": {"a": 10.687, "b": 7.316, "c": 9.906}, "sites": [["Ba", "4a", 0, 0, 0], ["B", "8d", 0.3857, 0, 0], ["S", "8f", 0, 0.091, 0.3649], ["S", "16g", 0.2115, 0.1872, 0.5855]], "relaxed_in": "r²SCAN", "starting_structure": "a guess, made by putting other elements into another crystal's structure, and relaxing or resizing it with learned potentials"}, "values": {"infrared_active_lines": 21, "strongest_line_cm-1": 626, "its_intensity_km_per_mol": 986, "total_intensity_km_per_mol": 2321, "highest_polar_longitudinal_frequency_cm-1": 711, "lines": [{"frequency_cm-1": 25, "symmetry": "B1u (∥ c)", "relative_intensity": 0, "raman_active": false, "kinetic_energy": "S 54%, Ba 40%"}, {"frequency_cm-1": 33, "symmetry": "B2u (∥ b)", "relative_intensity": 0, "raman_active": false, "kinetic_energy": "Ba 86%"}, {"frequency_cm-1": 35, "symmetry": "Au", "relative_intensity": null, "raman_active": false, "kinetic_energy": "Ba 49%, S 46%"}, {"frequency_cm-1": 42, "symmetry": "B1u (∥ c)", "relative_intensity": 4, "raman_active": false, "kinetic_energy": "Ba 50%, S 47%"}, {"frequency_cm-1": 74, "symmetry": "Au", "relative_intensity": null, "raman_active": false, "kinetic_energy": "Ba 50%, S 44%"}, {"frequency_cm-1": 75, "symmetry": "B3u (∥ a)", "relative_intensity": 10, "raman_active": false, "kinetic_energy": "Ba 59%, S 36%"}, {"frequency_cm-1": 94, "symmetry": "B2u (∥ b)", "relative_intensity": 0, "raman_active": false, "kinetic_energy": "S 92%"}, {"frequency_cm-1": 102, "symmetry": "B1u (∥ c)", "relative_intensity": 1, "raman_active": false, "kinetic_energy": "S 85%"}, {"frequency_cm-1": 103, "symmetry": "B2u (∥ b)", "relative_intensity": 8, "raman_active": false, "kinetic_energy": "S 62%, Ba 35%"}, {"frequency_cm-1": 105, "symmetry": "B1u (∥ c)", "relative_intensity": 0, "raman_active": false, "kinetic_energy": "Ba 59%, S 38%"}, {"frequency_cm-1": 110, "symmetry": "B2u (∥ b)", "relative_intensity": 5, "raman_active": false, "kinetic_energy": "S 55%, Ba 38%"}, {"frequency_cm-1": 161, "symmetry": "B1g", "relative_intensity": null, "raman_active": true, "kinetic_energy": "S 97%"}, {"frequency_cm-1": 163, "symmetry": "B2g", "relative_intensity": null, "raman_active": true, "kinetic_energy": "S 97%"}, {"frequency_cm-1": 163, "symmetry": "B3u (∥ a)", "relative_intensity": 2, "raman_active": false, "kinetic_energy": "S 99%"}, {"frequency_cm-1": 166, "symmetry": "B3g", "relative_intensity": null, "raman_active": true, "kinetic_energy": "S 99%"}, {"frequency_cm-1": 168, "symmetry": "Ag", "relative_intensity": null, "raman_active": true, "kinetic_energy": "S 99%"}, {"frequency_cm-1": 176, "symmetry": "B1g", "relative_intensity": null, "raman_active": true, "kinetic_energy": "S 87%"}, {"frequency_cm-1": 184, "symmetry": "Au", "relative_intensity": null, "raman_active": false, "kinetic_energy": "S 99%"}, {"frequency_cm-1": 187, "symmetry": "B2g", "relative_intensity": null, "raman_active": true, "kinetic_energy": "S 87%"}, {"frequency_cm-1": 230, "symmetry": "B3u (∥ a)", "relative_intensity": 3, "raman_active": false, "kinetic_energy": "S 95%"}, {"frequency_cm-1": 234, "symmetry": "Au", "relative_intensity": null, "raman_active": false, "kinetic_energy": "S 95%"}, {"frequency_cm-1": 245, "symmetry": "B3g", "relative_intensity": null, "raman_active": true, "kinetic_energy": "S 99%"}, {"frequency_cm-1": 247, "symmetry": "Ag", "relative_intensity": null, "raman_active": true, "kinetic_energy": "S 100%"}, {"frequency_cm-1": 248, "symmetry": "B1u (∥ c)", "relative_intensity": 0, "raman_active": false, "kinetic_energy": "S 93%"}, {"frequency_cm-1": 252, "symmetry": "B2u (∥ b)", "relative_intensity": 0, "raman_active": false, "kinetic_energy": "S 94%"}, {"frequency_cm-1": 283, "symmetry": "B1u (∥ c)", "relative_intensity": 0, "raman_active": false, "kinetic_energy": "S 98%"}, {"frequency_cm-1": 287, "symmetry": "B2u (∥ b)", "relative_intensity": 3, "raman_active": false, "kinetic_energy": "S 97%"}, {"frequency_cm-1": 307, "symmetry": "B1g", "relative_intensity": null, "raman_active": true, "kinetic_energy": "S 91%"}, {"frequency_cm-1": 313, "symmetry": "B2g", "relative_intensity": null, "raman_active": true, "kinetic_energy": "S 92%"}, {"frequency_cm-1": 339, "symmetry": "Ag", "relative_intensity": null, "raman_active": true, "kinetic_energy": "S 94%"}, {"frequency_cm-1": 342, "symmetry": "B3g", "relative_intensity": null, "raman_active": true, "kinetic_energy": "S 94%"}, {"frequency_cm-1": 374, "symmetry": "B3u (∥ a)", "relative_intensity": 0, "raman_active": false, "kinetic_energy": "S 100%"}, {"frequency_cm-1": 377, "symmetry": "Au", "relative_intensity": null, "raman_active": false, "kinetic_energy": "S 100%"}, {"frequency_cm-1": 418, "symmetry": "B3g", "relative_intensity": null, "raman_active": true, "kinetic_energy": "S 100%"}, {"frequency_cm-1": 420, "symmetry": "Ag", "relative_intensity": null, "raman_active": true, "kinetic_energy": "S 100%"}, {"frequency_cm-1": 492, "symmetry": "B1g", "relative_intensity": null, "raman_active": true, "kinetic_energy": "S 99%"}, {"frequency_cm-1": 495, "symmetry": "B3g", "relative_intensity": null, "raman_active": true, "kinetic_energy": "S 99%"}, {"frequency_cm-1": 497, "symmetry": "B2g", "relative_intensity": null, "raman_active": true, "kinetic_energy": "S 99%"}, {"frequency_cm-1": 500, "symmetry": "Ag", "relative_intensity": null, "raman_active": true, "kinetic_energy": "S 100%"}, {"frequency_cm-1": 615, "symmetry": "B1g", "relative_intensity": null, "raman_active": true, "kinetic_energy": "B 91%", "motion": "stretches B–S"}, {"frequency_cm-1": 619, "symmetry": "B2g", "relative_intensity": null, "raman_active": true, "kinetic_energy": "B 92%", "motion": "stretches B–S"}, {"frequency_cm-1": 626, "symmetry": "Au", "relative_intensity": null, "raman_active": false, "kinetic_energy": "B 84%, S 16%", "motion": "stretches B–S"}, {"frequency_cm-1": 626, "symmetry": "B3u (∥ a)", "relative_intensity": 100, "raman_active": false, "kinetic_energy": "B 84%, S 16%", "motion": "stretches B–S"}, {"frequency_cm-1": 656, "symmetry": "B2u (∥ b)", "relative_intensity": 70, "raman_active": false, "kinetic_energy": "B 86%", "motion": "stretches B–S"}, {"frequency_cm-1": 659, "symmetry": "B1u (∥ c)", "relative_intensity": 0, "raman_active": false, "kinetic_energy": "B 86%", "motion": "stretches B–S"}, {"frequency_cm-1": 696, "symmetry": "B1u (∥ c)", "relative_intensity": 16, "raman_active": false, "kinetic_energy": "B 84%, S 16%", "motion": "stretches B–S"}, {"frequency_cm-1": 700, "symmetry": "B1g", "relative_intensity": null, "raman_active": true, "kinetic_energy": "B 82%, S 18%", "motion": "stretches B–S"}, {"frequency_cm-1": 703, "symmetry": "B2u (∥ b)", "relative_intensity": 11, "raman_active": false, "kinetic_energy": "B 83%, S 17%", "motion": "stretches B–S"}, {"frequency_cm-1": 706, "symmetry": "B2g", "relative_intensity": null, "raman_active": true, "kinetic_energy": "B 84%, S 16%", "motion": "stretches B–S"}, {"frequency_cm-1": 718, "symmetry": "Ag", "relative_intensity": null, "raman_active": true, "kinetic_energy": "B 92%", "motion": "stretches B–S"}, {"frequency_cm-1": 721, "symmetry": "B3g", "relative_intensity": null, "raman_active": true, "kinetic_energy": "B 92%", "motion": "stretches B–S"}]}, "ground_state": {"method": "r²SCAN", "program": "dft", "energy_above_hull_meV_per_atom": 0, "magnetic_order": "none"}, "notes_on_the_results": {"notes": ["The Born charges, as means over directions and each element's atoms, are 2.86 for Ba, 1.49 for B and −0.97 for S. A line's dipole needn't follow from the mean Born charges, since their principal values run from 2.07 to 3.30 for Ba, from 0.58 to 2.06 for B and from −1.73 to −0.18 for S."]}, "run_times": {"this_property": ["r²SCAN DFPT Γ-point phonons, permittivity and Born charges with their ground state (18 atoms, 48 k-points, further k-points of its own for the field's response): 25 s on 16 vCPUs (AMD EPYC)."]}}